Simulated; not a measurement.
{"formula": "KHg2O2I", "space_group": "P6_222", "property": "phonon spectrum", "method": {"name": "harmonic phonons by finite displacements in r²SCAN+rVV10", "program": "The DFT code for the forces and phonopy 4.13 for the interpolation, with our own scripts for the force constants and sums", "known_error": "In our tests of r²SCAN on insulators without moments, the highest optical frequency at Γ, without any longitudinal shift, was typically 1.3% from the measured one (91 crystals) and the entropy at 298 K 1.2% (62), with nine in ten within about 6 and 4%, but one soft polar mode was 30% too low."}, "notes": ["The force constants are from frozen waves at 4 distinct wavevectors, on a superlattice that is at least 13 Å across.", "The LO–TO splitting is from Born charges and ε∞ found by perturbation theory with r²SCAN.", "The optical frequencies at Γ are without the shift of the longitudinal modes.", "The sums over the modes are given whether or not the crystal survives to each temperature, and leave out anharmonicity and thermal expansion.", "An instability between the calculated wavevectors could be missed, as could a weak one to a uniform strain.", "The Debye temperature is that of a Debye spectrum with the same mean frequency, and can lie far from the usual one, which rests on the sound waves.", "The dispersion's lines are in the reciprocal axes of the conventional cell, and run from Γ up to the wave that doubles the primitive cell. A point with * is interpolated, which is least sure for the lowest branches, and can make a real mode imaginary. At ζ = 0 the longitudinal modes have their shift for that direction.", "The values leave out spin–orbit coupling.", "The remaining notes are on the crystal's structure and ground state.", "The gap in r²SCAN+rVV10 is typically 20 to 30% too narrow, by our tests.", "With spin–orbit coupling a gap in r²SCAN+rVV10 is usually too narrow, so it needn't be nearer the real one than the gap without."], "values": {"has_imaginary_modes": false, "highest_frequency_cm-1": 676, "optical_frequencies_at_gamma_cm-1": [17, 17, 18, 20, 40, 40, 48, 52, 52, 57, 59, 59, 62, 62, 64, 64, 65, 70, 74, 74, 75, 82, 82, 90, 101, 120, 124, 124, 164, 166, 166, 173, 173, 193, 193, 208, 261, 271, 271, 429, 429, 439, 522, 522, 522, 598, 604, 604, 643, 643, 644], "highest_longitudinal_frequency_at_gamma_cm-1": 676, "frequencies_at_zone_boundary_cm-1": {"A": [8, 11, 11, 12, 22, 22, 30, 30, 35, 55, 56, 56, 58, 58, 58, 60, 64, 66, 66, 70, 70, 73, 74, 74, 81, 81, 84, 113, 113, 126, 136, 136, 166, 166, 181, 184, 184, 204, 204, 261, 283, 283, 427, 435, 435, 522, 522, 522, 601, 601, 603, 643, 643, 643], "L": [15, 27, 31, 32, 35, 35, 40, 41, 48, 49, 51, 53, 56, 56, 58, 60, 61, 63, 70, 72, 72, 75, 88, 91, 92, 95, 99, 105, 108, 113, 124, 138, 144, 160, 160, 194, 205, 224, 232, 236, 241, 258, 423, 473, 475, 475, 481, 537, 596, 630, 634, 638, 643, 645], "M": [20, 21, 27, 28, 33, 41, 42, 43, 48, 50, 51, 52, 52, 56, 59, 59, 62, 63, 68, 72, 73, 75, 88, 92, 92, 96, 98, 99, 104, 112, 129, 147, 152, 156, 157, 179, 211, 224, 231, 236, 242, 258, 423, 473, 475, 475, 481, 537, 597, 628, 638, 638, 643, 648]}, "dispersion_cm-1": {"(ζ, 0, 0)": {"ζ = 0": [0, 0, 0, 17, 17, 18, 20, 40, 40, 48, 52, 52, 57, 59, 60, 62, 64, 64, 64, 65, 70, 74, 75, 80, 82, 88, 90, 101, 120, 124, 124, 164, 166, 166, 173, 178, 193, 195, 208, 261, 271, 271, 429, 429, 439, 522, 522, 530, 598, 604, 604, 643, 644, 676], "ζ = 1/4*": [11, 21, 22, 27, 29, 30, 41, 44, 49, 49, 50, 52, 54, 55, 56, 58, 61, 64, 64, 66, 70, 73, 74, 81, 85, 95, 101, 107, 113, 121, 127, 148, 156, 163, 172, 181, 201, 203, 214, 254, 260, 264, 427, 441, 447, 507, 510, 533, 599, 611, 615, 643, 645, 668], "ζ = 1/2": [20, 21, 27, 28, 33, 41, 42, 43, 48, 50, 51, 52, 52, 56, 59, 59, 62, 63, 68, 72, 73, 75, 88, 92, 92, 96, 98, 99, 104, 112, 129, 147, 152, 156, 157, 179, 211, 224, 231, 236, 242, 258, 423, 473, 475, 475, 481, 537, 597, 628, 638, 638, 643, 648]}, "(ζ, ζ, 0)": {"ζ = 0": [0, 0, 0, 17, 17, 18, 20, 40, 40, 48, 52, 52, 57, 59, 60, 62, 64, 64, 64, 65, 70, 74, 75, 80, 82, 88, 90, 101, 120, 124, 124, 164, 166, 166, 173, 178, 193, 195, 208, 261, 271, 271, 429, 429, 439, 522, 522, 530, 598, 604, 604, 643, 644, 676], "ζ = 1/3*": [23, 23, 28, 29, 43, 43, 47, 48, 48, 52, 52, 54, 55, 55, 56, 60, 61, 61, 62, 62, 65, 76, 76, 76, 96, 102, 102, 108, 120, 120, 128, 132, 153, 153, 166, 166, 223, 226, 226, 240, 240, 250, 447, 448, 448, 503, 503, 514, 624, 624, 627, 637, 642, 642], "ζ = 1/2": [20, 21, 27, 28, 33, 41, 42, 43, 48, 50, 51, 52, 52, 56, 59, 59, 62, 63, 68, 72, 73, 75, 88, 92, 92, 96, 98, 99, 104, 112, 129, 147, 152, 156, 157, 179, 211, 224, 231, 236, 242, 258, 423, 473, 475, 475, 481, 537, 597, 628, 638, 638, 643, 648]}, "(0, 0, ζ)": {"ζ = 0": [0, 0, 0, 17, 17, 18, 20, 40, 40, 52, 52, 57, 59, 59, 62, 62, 64, 64, 64, 65, 70, 74, 74, 75, 82, 82, 90, 101, 120, 124, 124, 164, 166, 166, 173, 173, 193, 193, 208, 271, 271, 288, 429, 429, 439, 522, 522, 522, 599, 604, 604, 643, 643, 644], "ζ = 1/4*": [5, 6, 14, 15, 16, 20, 21, 37, 38, 52, 54, 57, 58, 59, 60, 61, 64, 65, 66, 67, 70, 73, 74, 75, 80, 84, 86, 106, 119, 124, 126, 151, 165, 169, 177, 179, 188, 199, 207, 264, 278, 287, 427, 432, 438, 522, 522, 522, 600, 603, 603, 643, 643, 644], "ζ = 1/2": [8, 11, 11, 12, 22, 22, 30, 30, 35, 55, 56, 56, 58, 58, 58, 60, 64, 66, 66, 70, 70, 73, 74, 74, 81, 81, 84, 113, 113, 126, 136, 136, 166, 166, 181, 184, 184, 204, 204, 261, 283, 283, 427, 435, 435, 522, 522, 522, 601, 601, 603, 643, 643, 643]}}, "density_of_states": {"bin_width_cm-1": 40, "percent_of_modes": [12, 31, 11, 8, 5, 6, 5, 0, 0, 0, 3, 3, 3, 2, 1, 6, 5]}, "mean_frequency_cm-1": 201, "mean_frequency_by_element_cm-1": {"K": 134, "Hg": 87, "O": 418, "I": 58}, "debye_temperature_of_the_mean_frequency_K": 385, "widest_gap_cm-1": 135, "branch_groups": [{"branches": 42, "range_cm-1": [0, 288], "kinetic_energy_percent": {"Hg": 41, "I": 21, "K": 21, "O": 16}}, {"branches": 6, "range_cm-1": [423, 537], "kinetic_energy_percent": {"O": 94}}, {"branches": 6, "range_cm-1": [596, 676], "kinetic_energy_percent": {"O": 94}}], "zero_point_energy_meV_per_atom": 37.3, "vibrational_free_energy_meV_per_atom": {"50 K": 35, "100 K": 28, "200 K": 1, "298 K": -36, "600 K": -189, "1000 K": -449}, "vibrational_entropy_J_per_K_mol_atoms": {"50 K": 9.5, "100 K": 19.0, "200 K": 31.6, "298 K": 40.0, "600 K": 56.2, "1000 K": 68.6}, "isochoric_heat_capacity_J_per_K_mol_atoms": {"50 K": 11.4, "100 K": 16.1, "200 K": 20.0, "298 K": 22.0, "600 K": 24.1, "1000 K": 24.6}, "isochoric_specific_heat_at_298_K_J_per_g_K": 0.221, "mean_on_site_force_constant_N_per_m": {"K": 49, "Hg": 222, "O": 200, "I": 28}, "rms_displacement_along_one_axis_at_298_K_Å": {"K": 0.18, "Hg": 0.152, "O": 0.165, "I": 0.162}, "rms_displacement_along_one_axis_at_0_K_Å": {"K": 0.065, "Hg": 0.042, "O": 0.066, "I": 0.051}, "rms_displacement_by_axis_at_298_K_Å": {"K": {"c": 0.157, "perpendicular to c": 0.19}, "Hg": {"c": 0.189, "perpendicular to c": 0.129}, "O": {"c": 0.217, "perpendicular to c": 0.131}, "I": {"c": 0.192, "perpendicular to c": 0.145}}}, "structure": {"cell": {"a": 6.869, "c": 10.719}, "sites": [["K", "3a", 0, 0, 0], ["Hg", "6f", 0.5, 0, 0.1681], ["O", "6j", 0.1624, 0.3248, 0.5], ["I", "3d", 0.5, 0, 0.5]], "relaxed_in": "r²SCAN+rVV10", "starting_structure": "a guess, made by putting other elements into another crystal's structure, and relaxing or resizing it with learned potentials"}, "ground_state": {"method": "r²SCAN+rVV10", "program": "dft", "energy_above_hull_meV_per_atom": 0, "magnetic_order": "none"}, "notes_on_the_results": {"notes": ["The zone's boundary is listed only where a wave doubles the cell. The softest mode there has 75% of its kinetic energy on Hg and 15% on I, and moves the atoms mostly perpendicular to c."]}, "run_times": {"this_property": ["r²SCAN+rVV10 single point (18 atoms, 144 k-points): 32 s on 4 vCPUs (AMD EPYC).", "r²SCAN+rVV10 single point, 48 runs: from 20 s (18 atoms, 144 k-points) to 2.5 min (36 atoms, 72 k-points) on 16 vCPUs, summing to 49 min.", "r²SCAN DFPT permittivity and Born charges with their ground state (18 atoms, 48 k-points, further k-points of its own for the field's response): 27 s on 16 vCPUs (Intel Xeon).", "phonopy, phonon spectrum and thermal properties from given force constants (18 atoms): 3 s on 4 vCPUs (AMD EPYC).", "phonopy, phonon density of states from given force constants (18 atoms): 2 s on 4 vCPUs (AMD EPYC).", "phonopy, phonon dispersion from given force constants (18 atoms): 2 s on 4 vCPUs (AMD EPYC).", "Together these used 13 vCPU-hours."]}}